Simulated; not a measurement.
{"property": "local vibrational modes of a defect", "host": "orthorhombic Si₂N₂O", "formula": "Si2N2O", "defect": "an interstitial H", "symbol": "H_i", "charge": "-1", "space_group_of_the_host": "Cmc2_1", "series": ["Local modes of an interstitial atom in orthorhombic Si₂N₂O", "Local modes of H_i in orthorhombic Si₂N₂O, by charge", "Local modes of H_i(-1) across hosts"], "method": "Every value is calculated by DFT, and not measured, in the plane-wave PAW program VASP 6.6.1, and is in the meta-GGA r²SCAN unless it's under another method's name. The cell has 80 sites, on the lattice of r²SCAN in our DFT code, with one mean-value k-point, a cutoff of 500 eV and the PAW files H_GW, N_GW_new, O_GW_new and Si. Its charge has a uniform background, and its forces no correction for that. Each run began with a rough one in PBEsol, from neutral atoms, whose mismatch in charge can set off a BRMIX warning there. The form and spin that it starts from were the lowest at this charge in HSE06, in a search of many sites, shapes and spins in our DFT code, on an earlier build, in which this charge is stable for some Fermi levels. That leaves out states whose carrier spreads into the host's bands. Such a search misses a lower form in about 4% of cases. r²SCAN relaxed that start, and moved the light atom (H#1) by ±0.02 Å along three axes. The other force constants began as the perfect supercell's in r²SCAN, with guessed springs for new bonds. Those that a local mode needs were then calculated, by further moves along it, until at least 95% of it lay along calculated moves. That analysis is by our own code. To compare methods, the screened hybrid HSE06 and the GGAs PBEsol and RPBE were each set to relax the defect in that cell, and to move it there along the highest of those modes, up to three (only the highest of a degenerate set), allowing for a small change in their shape. As a check, r²SCAN did the same in a larger cell, of 160 sites. All keep that one lattice. Each method's own would change its values. A stretch's anharmonic levels solve Schrödinger's equation on r²SCAN's curve along that mode alone. That leaves out its coupling to bends, rotation and the neighbours' own motion, which matters most for H between two atoms or in a strong hydrogen bond. There is no dispersion term, spin–orbit coupling, temperature or zero-point expansion of the lattice.", "lab_check": "For modes of H, r²SCAN passed a check against 43 measured lines, mostly stretches, in Si, Ge, III–V and II–VI compounds and oxides. Taking the anharmonic fundamental where one is given, it was 3.3% off on average and 12% at worst, and its changes between defects in one host were 15% off, with the right sign in all 61 that were over 3%. Ten of those stretches have only a harmonic value, which was 5% too high on average. With the same anharmonic shifts, HSE06 was about 4% off (mostly too high), PBEsol 6% (mostly too low) and RPBE 3%. Over both H and heavier atoms, 45 isotope shifts were 4.6% off. Most of the measured lines were read in abstracts, reviews and tables, and no mode in a gap of the host's bands was among them.", "known_error": "In 95 defects in oxides, nitrides and other crystals with wide gaps, a cell of about twice this size changed local modes by 0.5% on average and 2.6% at most, but for one that relaxed otherwise. A 2×2×2 k-mesh changed those of about 120 defects by 0.2% on average and 3% at most. Harder PAW files at 950 eV changed 115 defects' modes by 0.5% on average and 7% at most. Moving every atom changed three defects' by at most 0.2%. A mode near a band's edge can count as local in one cell and not in another, and one can be missed if it's weakly localised, above all in a gap, or if it lies mostly on a displaced neighbour. Under 1,000 cm⁻¹ HSE06's values, which come from its forces, are now and then rough. ", "definitions": "A local mode here lies outside the perfect crystal's phonon bands (over 1% above their top, or in a gap and 2.5% clear of them), and has at least 30% of its kinetic energy on the light atoms and their neighbours. The defect's other atoms may have modes of their own, which are given apart, and only where they were calculated and lie over 2% above the bands. The point group is that of the atoms within about 3 Å of the defect, to 0.05 Å. Modes that it makes degenerate are given as one, at their mean, since the cell's shape and its k-points can split them, and can lower the point group too. Wavenumbers are harmonic unless they're called anharmonic, and are for each element's commonest isotope. Whether a mode shows in infrared absorption or Raman scattering isn't calculated. A light atom's force constants and own wavenumbers are with every other atom held, along its three principal axes, and aren't lines of a spectrum. Its quartiles are those of the wavenumbers among which its kinetic energy along that axis is shared once all atoms move. Inside the host's bands these are rough, since they rest mostly on the perfect crystal's force constants, and are no sharp lines. A small v is a vacancy.", "structure_in_r²SCAN": {"shape": "One H lies between the sites, with 1 Si at 1.52 Å.", "point_group": "C1", "atoms_Å": {"H#1": "0.000 0.000 0.000", "Si#2": "-0.652 1.252 0.577"}, "largest_force_left_eV/Å": 0.005}, "electrons_in_r²SCAN": {"net_spin_μB": 0, "least_gap_within_one_spin_at_the_k_point_eV": 5.12, "energies_of_other_net_spins_above_it_unrelaxed_eV": {"2 μB": 5.6}}, "top_of_the_host's_phonon_bands_in_r²SCAN": "1209 cm⁻¹, from the force constants of a perfect cell of 160 sites. Those lack the long-range field of the longest longitudinal optical waves, which may lie higher, or in a gap. Without that field a gap among the optical bands can also close, and a mode in it then isn't listed.", "local_modes": [{"r²SCAN_wavenumber_cm⁻¹": 1989, "degeneracy": 1, "lies": "65% above the host's phonon bands", "motion": "It mainly stretches Si#2–H#1.", "shares_of_its_kinetic_energy": {"H#1": 0.97, "Si#2": 0.02}, "moves_for_a_longest_of_1": {"H#1": "0.32 -0.83 -0.45"}, "changes_of_bonds_with_those_moves": {"H#1–Si#2": 1.02}, "isotopes_in_r²SCAN": [{"change": "D in place of H at H#1", "wavenumber_cm⁻¹": 1427, "shift_cm⁻¹": -562.0, "ratio_of_H's_to_D's": 1.394}, {"change": "³⁰Si in place of ²⁸Si at Si#2", "wavenumber_cm⁻¹": 1988, "shift_cm⁻¹": -1.3}], "anharmonic_in_r²SCAN": {"fundamental_cm⁻¹": 1939, "change_from_the_harmonic_%": -2.5, "first_overtone_cm⁻¹": 3833, "fundamental_with_D_cm⁻¹": 1401, "ratio_of_H's_to_D's": 1.384, "change_in_Si#2–H#1_in_Å_and_energy_in_eV": ["-0.332 1.354", "-0.166 0.257", "0.000 0.000", "0.166 0.160", "0.332 0.526", "0.498 1.000"], "notes": ["Of the terms that are left out, the neighbours' giving way to its mean pull would by itself lower it by roughly 2%."]}, "by_method_cm⁻¹": {"r²SCAN": 1989, "HSE06": 1996, "PBEsol": 1923, "RPBE": 2007, "r²SCAN in the larger cell": 2009}, "methods'_range_as_%_of_their_mean": 4.3}, {"r²SCAN_wavenumber_cm⁻¹": 1272, "degeneracy": 1, "lies": "5% above the host's phonon bands, but so near them that the longest longitudinal optical waves, which the cell lacks, may reach it", "motion": "H#1 moves across its bond to Si#2: a bend, or wag.", "shares_of_its_kinetic_energy": {"H#1": 0.86}, "moves_for_a_longest_of_1": {"H#1": "0.91 0.15 0.40"}, "changes_of_bonds_with_those_moves": {"H#1–Si#2": 0.12}, "isotopes_in_r²SCAN": [{"change": "D in place of H at H#1", "no_value": "It then mixes with other modes, or no longer counts as local."}], "by_method_cm⁻¹": {"r²SCAN": 1272, "HSE06": 1280, "PBEsol": 1206, "RPBE": 1249, "r²SCAN in the larger cell": 1269}, "methods'_range_as_%_of_their_mean": 5.9}], "light_atoms_in_r²SCAN": [{"atom": "H#1", "neighbours_Å": {"Si#2": 1.525}, "principal_axes": [{"axis": "-0.32 0.83 0.45", "force_constant_eV/Å²": 14.3, "own_wavenumber_cm⁻¹": 1965, "quartiles_cm⁻¹": [1990, 1990, 1990]}, {"axis": "0.90 0.12 0.42", "force_constant_eV/Å²": 5.57, "own_wavenumber_cm⁻¹": 1226, "quartiles_cm⁻¹": [1270, 1270, 1270]}, {"axis": "-0.29 -0.54 0.79", "force_constant_eV/Å²": 3.62, "own_wavenumber_cm⁻¹": 988, "quartiles_cm⁻¹": [880, 1070, 1080]}], "harmonic_zero_point_energy_saved_by_D_meV": 74}], "bonds_by_method_Å": {"H#1–Si#2": {"r²SCAN": 1.525, "HSE06": 1.524, "PBEsol": 1.542, "RPBE": 1.523, "r²SCAN in the larger cell": 1.52}}, "host_crystal": {"primitive_cell_Å": ["0.0000 0.0000 4.8559", "4.4423 2.7505 0.0000", "-4.4423 2.7505 0.0000"], "supercell_matrices": {"80 sites": [[0, 2, 0], [1, -1, -2], [-2, 1, 0]]}}, "run_times": ["r²SCAN relaxation, force constants and local modes, in VASP, in the small cell (81 atoms): 1,166 s on 16 vCPUs (AMD EPYC).", "HSE06 relaxation and displacements, in VASP, in the small cell (81 atoms): 1,824 s on 32 vCPUs (AMD EPYC).", "PBEsol relaxation and displacements, in VASP, in the small cell (81 atoms): 515 s on 16 vCPUs (AMD EPYC).", "RPBE relaxation and displacements, in VASP, in the small cell (81 atoms): 536 s on 16 vCPUs (Intel Xeon).", "r²SCAN relaxation and displacements, in VASP, in the main cell (161 atoms): 5,204 s on 16 vCPUs (AMD EPYC).", "r²SCAN single point at another spin, in VASP, in the small cell (81 atoms): 121 s on 16 vCPUs (AMD EPYC)."]}